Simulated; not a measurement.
{"film": "amorphous In–Ga–Zn oxide (In:Ga:Zn = 3:2:1)", "defect": "an added N₂ molecule", "series": "N₂ molecules in amorphous In–Ga–Zn oxide (In:Ga:Zn = 3:2:1), from site to site", "method": "Plane-wave PAW DFT in our DFT code, at the one k-point (¼, ¼, ¼) and at the film's own fixed lattice. r²SCAN found the structures, with the middle of a smooth cutoff at 330 eV in the searches and then at 540 eV. HSE06, DD-PBE0 and HISS are single points at those structures, at 510 eV. DD-PBE0 has 1/ε∞ = 0.267 of exact exchange, by the film's calculated ε∞, and HISS is a double range-separated hybrid. An even number of electrons was relaxed without spin, and then tested for a lower magnetic state in r²SCAN, but not in the hybrids. \"HSE06, relaxed\" is no single point, but has each structure converged again in HSE06. At each charge DFT relaxed starting structures about the site. Where a first round of those gave a form of the wanted sort, with an even number of electrons, a learned potential proposed more. The lowest form of that sort was taken, which needn't be the lowest in the cell. Where hops were searched, it then settled, step by step, into any lower minimum that it reaches with its charge kept, either over less than 0.2 eV or, if that minimum is no hop away, by a way no higher than its lowest hop. The film wasn't annealed about it. Only whole, neutral N₂ was searched. The first starts lay within about 3.5 Å of the chosen O, and were followed wherever they relaxed to. No dispersion correction was added, which would lower a molecule's energy in the film. Its turning and rattling are treated as harmonic vibrations, which is crude in a wide void. A formation energy counts from the free molecule at rest. The edges are from a 2×2×2 mesh through Γ. Electrons that spread over more than a quarter of the atoms are the band's, and give no value. Atoms' charges and spins, lengths and harmonic wavenumbers are r²SCAN's, the last with all but the defect's own atoms held. A free energy adds the ideal gases, those atoms' modes and an O₂'s spin states, less the chosen O's three modes for each O of the film that those atoms include or replace, and no other change in the film's vibrations or edges. To see whether the glass itself had relaxed, each of r²SCAN's forms was undone and relaxed, which can miss a gain. A form one hop away wasn't, and may include one. It's the end of a hop that was recorded, and others may end lower. In, Ga and Zn count as bonded to O, F or N within 2.65, 2.35 and 2.5 Å, and to Cl within 0.35 more. Two anions are bonded within 2.1 Å, or 2.3 with Cl. A metal's count of O leaves out an added O₂. Its bond to O is broken or made if it passes that length by 0.15 Å on both sides. Coordinates are in Å from the middle of the defect's anions, or from the O that has most of a lone hole, as are a form's distances to the chosen site and to other forms. The film's change leaves out any atom that is added or taken out, with its bonds.", "film's_making": "The film is modelled by 8 cubic, periodic and stoichiometric cells of 174 atoms, with no surface and no hydrogen of their own. A learned potential cooled each from a melt, at 10 K/ps from 1,900 to 700 K, at no pressure. r²SCAN relaxed the cells to zero pressure, though a cube keeps a shear stress of about 1 GPa, and aged them: it put a vacancy (neutral, and +2) or a proton at each O, or a hydride beside each metal atom, relaxed, undid that and relaxed again, and kept any form that was over 0.04 eV lower with no O–O or metal–metal bond. A wider search can still find lower ones. A sputtered or ALD film isn't made so, and its structure may differ.", "known_errors": "At 30 sites of ten such defects in three compositions, r²SCAN's search was repeated with up to twice the starts and other random shakes. Of their 55 forms, 51 kept their energy within 0.05 eV. The other four differed by 0.3 to 0.5 eV (20 to 35% of r²SCAN's mean gap), two each way, so a search can miss a lower form. In cells four times as large, relaxed again in r²SCAN at the lower cutoff and with no new search, 55 formation energies moved by 0.13 eV, and 39 levels by 0.12 (root mean squares; both about 9% of that gap). Those of charged added O, of two holes and of two trapped electrons moved by up to 0.5. At the same structures, 16 r²SCAN levels differed in VASP by 0.04 eV, and 47 formation energies by 0.08 (root mean squares; 3 and 6% of that gap).", "lab_check": "No energy or level of this defect in an amorphous film was compared with a measurement, so those and their trends with composition are unchecked.", "cell": {"atoms": "In36 Ga24 Zn12 O102", "side_Å": 12.99, "film's_density_g/cm³": 6.15}, "site": "cell 3, site 88, an O that was chosen beside its cell's widest void", "cell's_gap_eV": {"r²SCAN": 1.45, "HSE06": 2.5, "DD-PBE0": 3.36, "HISS": 3.44, "HSE06, relaxed": 2.59}, "charges": [{"charge": "0", "starting_structures": "27", "it_is": "an N₂ molecule", "bonds": ["N–N at 1.095 Å"], "its_anions": [{"atom": "N", "its_metals_(and_how_many_O_each_has)": "Zn at 2.43 Å (4 O)", "Bader_charge_e": -0.05}, {"atom": "N", "its_metals_(and_how_many_O_each_has)": "none", "Bader_charge_e": -0.05}], "from_the_chosen_site_Å": 2.22, "film's_change": {"furthest_move": "O by 0.40 Å"}, "atoms_within_3.5_Å_xyz": "N 0.36 0.21 0.36; N -0.36 -0.21 -0.36; O -1.36 1.49 1.63; O 0.66 -2.21 1.23; Zn 0.30 2.44 1.32; O 2.61 -0.05 -1.12; O 1.04 2.64 -0.53; In 2.21 -1.95 -0.24; In 1.48 1.33 -2.20; O -0.25 0.35 -2.95; Ga -2.62 -1.50 -0.54; O -2.30 -1.58 1.27; Zn -1.63 -0.10 2.64; O -3.01 0.26 -0.90; O -1.52 -2.41 -1.69; Zn -0.33 -1.64 -2.93; Ga -0.99 -2.86 1.51; Zn -2.19 0.69 -2.61", "its_own_atoms'_wavenumbers_cm⁻¹": [2367, 251, 246, 225, 201, 149], "formation_energy_eV": {"r²SCAN": 1.21, "HSE06": 1.57, "DD-PBE0": 1.53, "HISS": 1.37, "HSE06, relaxed": 1.57}, "to_add_for_a_free_energy_eV": {"against": "1 bar of N₂", "100 °C": 0.62}}], "note_on_the_runs": "A run of rough relaxations has up to four, with the time of all and the steps of the longest.", "run_times": ["rough r²SCAN relaxations of a search, in our DFT code, 8 runs (174 to 176 atoms): 106 to 963 s each on 4 vCPUs (AMD EPYC, Intel Xeon).", "relaxations with a learned potential, and not DFT (176 atoms): 7 s on one shared H100.", "r²SCAN relaxation and single point, in our DFT code, 2 runs (174 to 176 atoms): 190 to 326 s each on 8 vCPUs (AMD EPYC, AMD EPYC 9755).", "single points in HSE06, DD-PBE0, HISS, with the search for lower states, in our DFT code (176 atoms): 44 s on one H100.", "HSE06 relaxation and single point, in our DFT code (176 atoms): 24 s on one H100.", "r²SCAN force constants by finite differences, in our DFT code, 2 runs (174 to 176 atoms): 368 to 798 s each on 8 vCPUs (AMD EPYC 9755, Intel Xeon).", "the molecule N₂ in each method, with its modes, in our DFT code (2 atoms): 489 s on 8 vCPUs (Intel Xeon).", "rough r²SCAN relaxations of a search, in our DFT code (174 atoms): 66 s on 8 vCPUs (AMD EPYC).", "single points in HSE06, DD-PBE0, HISS, with the search for lower states, in our DFT code (174 atoms): 47 s on one H200.", "HSE06 relaxation and single point, in our DFT code (174 atoms): 20 s on one H200.", "single points in r²SCAN, HSE06, DD-PBE0, HISS, with the search for lower states, in our DFT code (174 atoms): 126 s on one H200.", "single points in HSE06, with the search for lower states, in our DFT code (174 atoms): 36 s on one H200."]}